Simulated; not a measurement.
{"property": "local vibrational modes of a defect", "host": "wurtzite ZnO", "formula": "ZnO", "defect": "S on a site of O paired with an interstitial H", "symbol": "S_O–H_i", "charge": "+1", "space_group_of_the_host": "P6_3mc", "series": ["Local modes of an interstitial H paired with another defect, in wurtzite ZnO", "Local modes of S_O–H_i in wurtzite ZnO, by charge", "Local modes of S_O–H_i(+1) across hosts"], "method": "Every value is calculated by DFT, and not measured, in the plane-wave PAW program VASP 6.6.1, and is in the meta-GGA r²SCAN unless it's under another method's name. The cell has 72 sites, on the lattice of r²SCAN in our DFT code, with one mean-value k-point, a cutoff of 500 eV and the PAW files H_GW, O_GW_new, S_GW and Zn_GW. Its charge has a uniform background, and its forces no correction for that. Each run began with a rough one in PBEsol, from neutral atoms, whose mismatch in charge can set off a BRMIX warning there. The form and spin that it starts from were the lowest at this charge in HSE06, in a search of many sites, shapes and spins in our DFT code, on an earlier build, in which this charge is stable for some Fermi levels. That leaves out states whose carrier spreads into the host's bands. Such a search misses a lower form in about 4% of cases. r²SCAN relaxed that start, and moved the light atom (H#1) by ±0.02 Å along three axes. The other force constants began as the perfect supercell's in r²SCAN, with guessed springs for new bonds. Those that a local mode needs were then calculated, by further moves along it, until at least 95% of it lay along calculated moves. That analysis is by our own code. To compare methods, the screened hybrid HSE06 and the GGAs PBEsol and RPBE were each set to relax the defect in that cell, and to move it there along the highest of those modes, up to three (only the highest of a degenerate set), allowing for a small change in their shape. As a check, r²SCAN did the same in a larger cell, of 140 sites. All keep that one lattice. Each method's own would change its values. A stretch's anharmonic levels solve Schrödinger's equation on r²SCAN's curve along that mode alone. That leaves out its coupling to bends, rotation and the neighbours' own motion, which matters most for H between two atoms or in a strong hydrogen bond. There is no dispersion term, spin–orbit coupling, temperature or zero-point expansion of the lattice.", "lab_check": "For modes of H, r²SCAN passed a check against 43 measured lines, mostly stretches, in Si, Ge, III–V and II–VI compounds and oxides. Taking the anharmonic fundamental where one is given, it was 3.3% off on average and 12% at worst, and its changes between defects in one host were 15% off, with the right sign in all 61 that were over 3%. Ten of those stretches have only a harmonic value, which was 5% too high on average. With the same anharmonic shifts, HSE06 was about 4% off (mostly too high), PBEsol 6% (mostly too low) and RPBE 3%. Over both H and heavier atoms, 45 isotope shifts were 4.6% off. Most of the measured lines were read in abstracts, reviews and tables, and no mode in a gap of the host's bands was among them.", "known_error": "In 95 defects in oxides, nitrides and other crystals with wide gaps, a cell of about twice this size changed local modes by 0.5% on average and 2.6% at most, but for one that relaxed otherwise. A 2×2×2 k-mesh changed those of about 120 defects by 0.2% on average and 3% at most. Harder PAW files at 950 eV changed 115 defects' modes by 0.5% on average and 7% at most. Moving every atom changed three defects' by at most 0.2%. A mode near a band's edge can count as local in one cell and not in another, and one can be missed if it's weakly localised, above all in a gap, or if it lies mostly on a displaced neighbour. Under 1,000 cm⁻¹ HSE06's values, which come from its forces, are now and then rough. ", "definitions": "A local mode here lies outside the perfect crystal's phonon bands (over 1% above their top, or in a gap and 2.5% clear of them), and has at least 30% of its kinetic energy on the light atoms and their neighbours. The defect's other atoms may have modes of their own, which are given apart, and only where they were calculated and lie over 2% above the bands. The point group is that of the atoms within about 3 Å of the defect, to 0.05 Å. Modes that it makes degenerate are given as one, at their mean, since the cell's shape and its k-points can split them, and can lower the point group too. Wavenumbers are harmonic unless they're called anharmonic, and are for each element's commonest isotope. Whether a mode shows in infrared absorption or Raman scattering isn't calculated. A light atom's force constants and own wavenumbers are with every other atom held, along its three principal axes, and aren't lines of a spectrum. Its quartiles are those of the wavenumbers among which its kinetic energy along that axis is shared once all atoms move. Inside the host's bands these are rough, since they rest mostly on the perfect crystal's force constants, and are no sharp lines. A small v is a vacancy.", "notes": ["The partly guessed force constants suggest a further mode above the host's bands, on the defect's other atoms. It wasn't calculated, and may be false."], "structure_in_r²SCAN": {"shape": "One H lies between the sites, with 1 O at 0.98 Å. One S lies on a 4-fold site of O, with 4 Zn at 2.22 to 2.31 Å and 1 H at 2.27 Å. Those two atoms are 2.27 Å apart. Of the host's other atoms, these have drawn apart: Zn–O from 1.98 to 3.00 Å.", "point_group": "Cs", "atoms_Å": {"H#1": "0.000 0.000 0.000", "O#2": "-0.235 -0.140 0.937", "Zn#3": "-0.641 -0.395 -2.021", "S#4": "1.264 0.713 -1.750", "Zn#5": "1.504 0.851 1.467"}, "largest_force_left_eV/Å": 0.003}, "electrons_in_r²SCAN": {"net_spin_μB": 0, "least_gap_within_one_spin_at_the_k_point_eV": 2.33, "energies_of_other_net_spins_above_it_unrelaxed_eV": {"2 μB": 2.31}}, "top_of_the_host's_phonon_bands_in_r²SCAN": "584 cm⁻¹, from the force constants of a perfect cell of 140 sites. Those lack the long-range field of the longest longitudinal optical waves, which may lie higher, or in a gap. Without that field a gap among the optical bands can also close, and a mode in it then isn't listed.", "local_modes": [{"r²SCAN_wavenumber_cm⁻¹": 3477, "degeneracy": 1, "lies": "496% above the host's phonon bands", "motion": "It mainly stretches O#2–H#1.", "shares_of_its_kinetic_energy": {"H#1": 0.94, "O#2": 0.06}, "moves_for_a_longest_of_1": {"H#1": "0.21 0.13 -0.97", "O#2": "-0.01 -0.01 0.06"}, "changes_of_bonds_with_those_moves": {"H#1–O#2": 1.06}, "direction_of_H#1's_move": "14° from the c axis", "isotopes_in_r²SCAN": [{"change": "D in place of H at H#1", "wavenumber_cm⁻¹": 2530, "shift_cm⁻¹": -946.7, "ratio_of_H's_to_D's": 1.374}, {"change": "¹⁸O in place of ¹⁶O at O#2", "wavenumber_cm⁻¹": 3466, "shift_cm⁻¹": -11.2}], "anharmonic_in_r²SCAN": {"fundamental_cm⁻¹": 3243, "change_from_the_harmonic_%": -6.7, "first_overtone_cm⁻¹": 6238, "fundamental_with_D_cm⁻¹": 2408, "ratio_of_H's_to_D's": 1.347, "change_in_O#2–H#1_in_Å_and_energy_in_eV": ["-0.257 2.942", "-0.129 0.493", "0.000 0.000", "0.129 0.252", "0.257 0.743", "0.386 1.243", "0.515 1.672"], "notes": ["Of the terms that are left out, the neighbours' giving way to its mean pull would by itself lower it by roughly 1%."]}, "by_method_cm⁻¹": {"r²SCAN": 3477, "HSE06": 3592, "PBEsol": 3292, "RPBE": 3336, "r²SCAN in the larger cell": 3508}, "methods'_range_as_%_of_their_mean": 8.8}, {"r²SCAN_wavenumber_cm⁻¹": 865, "degeneracy": 1, "lies": "48% above the host's phonon bands", "motion": "H#1 moves across its bond to O#2: a bend, or wag.", "shares_of_its_kinetic_energy": {"H#1": 0.96, "O#2": 0.03}, "moves_for_a_longest_of_1": {"H#1": "0.83 0.49 0.28"}, "direction_of_H#1's_move": "74° from the c axis", "isotopes_in_r²SCAN": [{"change": "D in place of H at H#1", "wavenumber_cm⁻¹": 629, "shift_cm⁻¹": -236.1, "ratio_of_H's_to_D's": 1.375}, {"change": "¹⁸O in place of ¹⁶O at O#2", "wavenumber_cm⁻¹": 864, "shift_cm⁻¹": -1.3}], "by_method_cm⁻¹": {"r²SCAN": 865, "HSE06": 907, "PBEsol": 863, "RPBE": 899, "r²SCAN in the larger cell": 847}, "methods'_range_as_%_of_their_mean": 4.9}, {"r²SCAN_wavenumber_cm⁻¹": 740, "degeneracy": 1, "lies": "27% above the host's phonon bands", "motion": "H#1 moves across its bond to O#2: a bend, or wag.", "shares_of_its_kinetic_energy": {"H#1": 0.86, "O#2": 0.12}, "moves_for_a_longest_of_1": {"H#1": "0.51 -0.86 0.00", "O#2": "-0.05 0.08 0.00"}, "direction_of_H#1's_move": "90° from the c axis", "isotopes_in_r²SCAN": [{"change": "D in place of H at H#1", "no_value": "It then mixes with other modes, or no longer counts as local."}, {"change": "¹⁸O in place of ¹⁶O at O#2", "wavenumber_cm⁻¹": 736, "shift_cm⁻¹": -4.7}], "by_method_cm⁻¹": {"r²SCAN": 740, "HSE06": 766, "PBEsol": 749, "RPBE": 752, "r²SCAN in the larger cell": 730}, "methods'_range_as_%_of_their_mean": 3.4}, {"r²SCAN_wavenumber_cm⁻¹": 327, "degeneracy": 1, "lies": "in the gap between the host's phonon bands, from 269 to 379 cm⁻¹", "motion": "It's mostly a motion of other atoms, with under a tenth of its kinetic energy on H#1.", "shares_of_its_kinetic_energy": {"O#2": 0.63, "S#4": 0.1, "Zn#5": 0.07, "H#1": 0.03}, "moves_for_a_longest_of_1": {"H#1": "-0.41 -0.25 0.69", "O#2": "0.30 0.18 0.94", "Zn#3": "-0.05 -0.03 0.00", "S#4": "0.08 0.00 -0.27", "Zn#5": "-0.13 -0.07 -0.09"}, "isotopes_in_r²SCAN": [{"change": "D in place of H at H#1", "wavenumber_cm⁻¹": 323, "shift_cm⁻¹": -4.8, "ratio_of_H's_to_D's": 1.015}, {"change": "¹⁸O in place of ¹⁶O at O#2", "wavenumber_cm⁻¹": 316, "shift_cm⁻¹": -11.6}]}], "light_atoms_in_r²SCAN": [{"atom": "H#1", "neighbours_Å": {"O#2": 0.976}, "principal_axes": [{"axis": "-0.21 -0.12 0.97", "force_constant_eV/Å²": 42.2, "own_wavenumber_cm⁻¹": 3376, "quartiles_cm⁻¹": [3480, 3480, 3480]}, {"axis": "-0.83 -0.49 -0.24", "force_constant_eV/Å²": 2.68, "own_wavenumber_cm⁻¹": 850, "quartiles_cm⁻¹": [870, 870, 870]}, {"axis": "-0.51 0.86 0.00", "force_constant_eV/Å²": 1.83, "own_wavenumber_cm⁻¹": 703, "quartiles_cm⁻¹": [740, 740, 740]}], "harmonic_zero_point_energy_saved_by_D_meV": 87}], "bonds_by_method_Å": {"H#1–O#2": {"r²SCAN": 0.976, "HSE06": 0.97, "PBEsol": 0.993, "RPBE": 0.985, "r²SCAN in the larger cell": 0.974}}, "host_crystal": {"primitive_cell_Å": ["3.2354 0.0000 0.0000", "-1.6177 2.8020 0.0000", "0.0000 0.0000 5.2115"], "supercell_matrices": {"72 sites": [[-1, -3, -1], [1, 3, -1], [3, 0, -1]]}}, "run_times": ["r²SCAN relaxation, force constants and local modes, in VASP, in the small cell (73 atoms): 8,991 s on 16 vCPUs (AMD EPYC).", "HSE06 relaxation and displacements, in VASP, in the small cell (73 atoms): 2,233 s on 32 vCPUs (Intel Xeon).", "PBEsol relaxation and displacements, in VASP, in the small cell (73 atoms): 697 s on 16 vCPUs (Intel Xeon).", "RPBE relaxation and displacements, in VASP, in the small cell (73 atoms): 975 s on 16 vCPUs (AMD EPYC).", "r²SCAN relaxation and displacements, in VASP, in the main cell (141 atoms): 4,811 s on 16 vCPUs (AMD EPYC).", "r²SCAN single point at another spin, in VASP, in the small cell (73 atoms): 329 s on 16 vCPUs (AMD EPYC)."]}